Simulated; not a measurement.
{"formula": "Ti5VSe10", "space_group": "P-1", "property": "magnetic ground state among collinear orders", "method": {"name": "r²SCAN", "program": "dft", "known_error": "On metals of V to Ni other than oxides and halides in our tests, it told rightly whether a magnet has a net moment or is an antiferromagnet in 82 of 96, made strong magnets' net moments 14% too large on average, and gave moments to 13 of 22 that have no magnetic order. Its competing phases and elements may have used any of our builds. Put on one zero, their energies agreed within 0.13 meV per atom in nine of ten, but about one magnetic run in fifty ended in another state."}, "notes": ["The moments are spins alone, and a site's is that within a sphere whose radius is about 0.4 of its atom's shortest bond.", "A label such as Ti1 counts that element's sites, in the structure's order.", "Plain r²SCAN's moments in the antiferromagnetic metals that we tested were about right where the measured ones are large, but 1 to 2 μB too high where those are about 2 μB or less. Plain r²SCAN also gives moments, small or large, to many metals that have no magnetic order.", "Without a U, r²SCAN can turn an insulating sulfide or selenide with moments into a metal, as r²SCAN did GaV₄S₈ in our tests, though most such metals had no gap in HSE06 either."], "caution": "Some of these results are doubtful; see the notes after them.", "values": {"magnetic_order": "antiferromagnetic", "kind_of_order_is_decided_in_this_method": false, "net_moment_μB_per_formula_unit": 0.0, "site_moments_μB": {"Ti1": [0.53, -0.53], "Ti2": [0.23, -0.23], "Ti3": [0.17, -0.17], "V": [2.21, -2.21], "Se2": [0.04, -0.04]}, "list_of_orders": [{"order": "parallel spins (0.5 μB on Ti)", "energy_meV_per_magnetic_atom": 0}, {"order": "the ground state's order (spins opposed in all of the Ti2–Ti2 pairs at 3.54 Å, all at 3.81 Å, none of the Ti1–V pairs at 4.73 Å, none of the Ti2–V pairs at 4.74 Å and all at 4.76 Å)", "energy_meV_per_magnetic_atom": 0.8}, {"order": "spins opposed in none of the Ti2–Ti2 pairs at 3.54 Å, none at 3.81 Å, 1/4 of the Ti1–V pairs at 4.73 Å, none of the Ti2–V pairs at 4.74 Å and none at 4.76 Å (0.4 μB on only 5/6 of the Ti)", "energy_meV_per_magnetic_atom": 3.2}]}, "structure": {"cell": {"a": 6.226, "b": 7.136, "c": 8.703, "alpha": 107.51, "beta": 110.47, "gamma": 90.36}, "sites": [["Ti", "1a", 0, 0, 0], ["Ti", "2i", 0.1817, 0.39, 0.3916], ["Ti", "2i", 0.4068, 0.7978, 0.7897], ["V", "1e", 0.5, 0.5, 0], ["Se", "2i", 0.0868, 0.7482, 0.5001], ["Se", "2i", 0.1213, 0.6517, 0.902], ["Se", "2i", 0.2862, 0.148, 0.8997], ["Se", "2i", 0.3119, 0.0518, 0.3014], ["Se", "2i", 0.4834, 0.5486, 0.304]], "relaxed_in": "r²SCAN", "starting_structure": "a guess, made by putting other elements into another crystal's structure, and relaxing or resizing it with learned potentials"}, "ground_state": {"method": "r²SCAN", "program": "dft", "energy_above_hull_meV_per_atom": 2}, "notes_on_the_results": {"notes": ["By their coarse meshes of k-points, the list's energies can be several meV off.", "The magnetic order is undecided, since the lowest states are too close to rank with confidence. One of them has a net moment of 4.9 μB per formula unit, and the values are for another. Spins are parallel out to 3.49 Å, and opposed in all of the Ti2–Ti2 pairs at 3.52 Å and in all at 3.83 Å. That leaves out the Ti atoms with smaller moments. The spins form (001) layers 1.7 to 3.0 Å apart, three up and three down.", "This is the lowest state found from 20 collinear starts. The list's distances and energies, per magnetic atom, are from rougher runs with fewer k-points, on the structure relaxed from parallel spins. With the two compared states relaxed and with the full k-points, this state lies 1.0 meV per magnetic atom below parallel spins. The list leaves out further states, from +3.9 up. The atoms that count as magnetic here are 3/5 of the Ti and all of the V."]}}